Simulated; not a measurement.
{"series": "The cleavage of zinc-blende AlAs", "what_changes": "the plane", "about": "These values are gathered from the members' own records, and the series may have further members that aren't given here. A pair of members is compared in the methods that have both. The methods disagree on it if two put it in opposite orders, each by more than any stated margin, and it's otherwise too close to tell if one is within that margin. Signs are counted likewise. A percentage is null where the mean size is within the margin. Agreement between methods doesn't show that they're right.", "quantities": [{"quantity": "the lowest relaxed work of separation, in J/m²", "methods_and_checks": ["The work of separation is the energy to part the crystal at a cut, per unit area, and so is the sum of the two new faces' energies. The rigid one moves the two sides apart with no atom relaxed, and the traction is its slope with the opening. r²SCAN relaxed a member in VASP 6.6.1 (a patched build), and any other functional is a single point on its structures, strained to its own lattice but for HSE06 and r²SCAN+rVV10. On the cases calculated so far, the main method missed its check against published measurements, most of them taken from abstracts or at second hand: Griffith's toughness was off by 31% (0.18 MPa√m) at the median of 37 measured planes of brittle crystals, and too low in 25, and the order was right in 92% of the pairs whose measurements differ by over 30%. The plane of lowest toughness was one that is seen to cleave most readily in 36 of 47 crystals."], "members": [{"member": "(1 1 1)", "note": "The narrow slab relaxed without the dipole correction, though its faces' levels differ by 1.5 eV. With it its ions would move a little, and those levels with them. The cut's two faces differ, and charge or a field can pass between them through so thin a slab. The work may then depend on its thickness. The rigid cut has no gap, as is usual for a polar cut, whose work may be much lower with a stepped cut in a larger cell than was searched.", "r2SCAN": 2.04, "PBEsol": 1.839, "r2SCAN+rVV10": 2.28, "HSE06": 1.969}, {"member": "(1 1 0)", "r2SCAN": 1.72, "PBEsol": 1.631, "r2SCAN+rVV10": 1.974, "HSE06": 1.624}], "agreement": {"margin": 0.03, "all methods": {"on_each_member's_sign": {"agree": 2, "disagree": 0}, "on_each_pair's_order": {"agree": 1, "disagree": 0}}, "PBEsol against r2SCAN": {"on_each_member's_sign": {"agree": 2, "disagree": 0}, "on_each_pair's_order": {"agree": 1, "disagree": 0}, "mean_difference": -0.145, "mean_absolute_difference_as_percent_of_the_mean_size": 7.7, "mean_absolute_difference_in_changes_between_members_as_percent_of_their_mean_size": 35.0}, "r2SCAN+rVV10 against r2SCAN": {"on_each_member's_sign": {"agree": 2, "disagree": 0}, "on_each_pair's_order": {"agree": 1, "disagree": 0}, "mean_difference": 0.247, "mean_absolute_difference_as_percent_of_the_mean_size": 13.1, "mean_absolute_difference_in_changes_between_members_as_percent_of_their_mean_size": 4.4}, "HSE06 against r2SCAN": {"on_each_member's_sign": {"agree": 2, "disagree": 0}, "on_each_pair's_order": {"agree": 1, "disagree": 0}, "mean_difference": -0.0835, "mean_absolute_difference_as_percent_of_the_mean_size": 4.4, "mean_absolute_difference_in_changes_between_members_as_percent_of_their_mean_size": 7.8}}}, {"quantity": "the rigid work of separation, in J/m²", "methods_and_checks": ["The work of separation is the energy to part the crystal at a cut, per unit area, and so is the sum of the two new faces' energies. The rigid one moves the two sides apart with no atom relaxed, and the traction is its slope with the opening. r²SCAN relaxed a member in VASP 6.6.1 (a patched build), and any other functional is a single point on its structures, strained to its own lattice but for HSE06 and r²SCAN+rVV10. On the cases calculated so far, the main method missed its check against published measurements, most of them taken from abstracts or at second hand: Griffith's toughness was off by 31% (0.18 MPa√m) at the median of 37 measured planes of brittle crystals, and too low in 25, and the order was right in 92% of the pairs whose measurements differ by over 30%. The plane of lowest toughness was one that is seen to cleave most readily in 36 of 47 crystals."], "members": [{"member": "(1 1 1)", "note": "The narrow slab relaxed without the dipole correction, though its faces' levels differ by 1.5 eV. With it its ions would move a little, and those levels with them. The cut's two faces differ, and charge or a field can pass between them through so thin a slab. The work may then depend on its thickness. The rigid cut has no gap, as is usual for a polar cut, whose work may be much lower with a stepped cut in a larger cell than was searched.", "r2SCAN": 3.14, "PBEsol": 3.07, "r2SCAN+rVV10": 3.38}, {"member": "(1 1 0)", "r2SCAN": 2.76, "PBEsol": 2.65, "r2SCAN+rVV10": 3.01}], "agreement": {"margin": 0.03, "all methods": {"on_each_member's_sign": {"agree": 2, "disagree": 0}, "on_each_pair's_order": {"agree": 1, "disagree": 0}}, "PBEsol against r2SCAN": {"on_each_member's_sign": {"agree": 2, "disagree": 0}, "on_each_pair's_order": {"agree": 1, "disagree": 0}, "mean_difference": -0.09, "mean_absolute_difference_as_percent_of_the_mean_size": 3.1, "mean_absolute_difference_in_changes_between_members_as_percent_of_their_mean_size": 10.5}, "r2SCAN+rVV10 against r2SCAN": {"on_each_member's_sign": {"agree": 2, "disagree": 0}, "on_each_pair's_order": {"agree": 1, "disagree": 0}, "mean_difference": 0.245, "mean_absolute_difference_as_percent_of_the_mean_size": 8.3, "mean_absolute_difference_in_changes_between_members_as_percent_of_their_mean_size": 2.6}}}, {"quantity": "the peak of the rigid traction, in GPa", "methods_and_checks": ["The work of separation is the energy to part the crystal at a cut, per unit area, and so is the sum of the two new faces' energies. The rigid one moves the two sides apart with no atom relaxed, and the traction is its slope with the opening. r²SCAN relaxed a member in VASP 6.6.1 (a patched build), and any other functional is a single point on its structures, strained to its own lattice but for HSE06 and r²SCAN+rVV10. On the cases calculated so far, the main method missed its check against published measurements, most of them taken from abstracts or at second hand: Griffith's toughness was off by 31% (0.18 MPa√m) at the median of 37 measured planes of brittle crystals, and too low in 25, and the order was right in 92% of the pairs whose measurements differ by over 30%. The plane of lowest toughness was one that is seen to cleave most readily in 36 of 47 crystals."], "members": [{"member": "(1 1 1)", "note": "The narrow slab relaxed without the dipole correction, though its faces' levels differ by 1.5 eV. With it its ions would move a little, and those levels with them. The cut's two faces differ, and charge or a field can pass between them through so thin a slab. The work may then depend on its thickness. The rigid cut has no gap, as is usual for a polar cut, whose work may be much lower with a stepped cut in a larger cell than was searched.", "r2SCAN": 18.6, "PBEsol": 17.6, "r2SCAN+rVV10": 19.1}, {"member": "(1 1 0)", "r2SCAN": 17.5, "PBEsol": 16.7, "r2SCAN+rVV10": 18.0}], "agreement": {"margin": 0.3, "all methods": {"on_each_member's_sign": {"agree": 2, "disagree": 0}, "on_each_pair's_order": {"agree": 1, "disagree": 0}}, "PBEsol against r2SCAN": {"on_each_member's_sign": {"agree": 2, "disagree": 0}, "on_each_pair's_order": {"agree": 1, "disagree": 0}, "mean_difference": -0.9, "mean_absolute_difference_as_percent_of_the_mean_size": 5.0, "mean_absolute_difference_in_changes_between_members_as_percent_of_their_mean_size": 18.2}, "r2SCAN+rVV10 against r2SCAN": {"on_each_member's_sign": {"agree": 2, "disagree": 0}, "on_each_pair's_order": {"agree": 1, "disagree": 0}, "mean_difference": 0.5, "mean_absolute_difference_as_percent_of_the_mean_size": 2.8, "mean_absolute_difference_in_changes_between_members_as_percent_of_their_mean_size": 0.0}}}, {"quantity": "Griffith's toughness at its least, in MPa√m", "methods_and_checks": ["The work of separation is the energy to part the crystal at a cut, per unit area, and so is the sum of the two new faces' energies. The rigid one moves the two sides apart with no atom relaxed, and the traction is its slope with the opening. r²SCAN relaxed a member in VASP 6.6.1 (a patched build), and any other functional is a single point on its structures, strained to its own lattice but for HSE06 and r²SCAN+rVV10. On the cases calculated so far, the main method missed its check against published measurements, most of them taken from abstracts or at second hand: Griffith's toughness was off by 31% (0.18 MPa√m) at the median of 37 measured planes of brittle crystals, and too low in 25, and the order was right in 92% of the pairs whose measurements differ by over 30%. The plane of lowest toughness was one that is seen to cleave most readily in 36 of 47 crystals."], "members": [{"member": "(1 1 1)", "note": "The narrow slab relaxed without the dipole correction, though its faces' levels differ by 1.5 eV. With it its ions would move a little, and those levels with them. The cut's two faces differ, and charge or a field can pass between them through so thin a slab. The work may then depend on its thickness. The rigid cut has no gap, as is usual for a polar cut, whose work may be much lower with a stepped cut in a larger cell than was searched.", "r2SCAN": 0.5}, {"member": "(1 1 0)", "r2SCAN": 0.439}]}]}